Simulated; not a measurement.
{"formula": "K4Sr2SiP4", "space_group": "Cc", "property": "band gap", "method": {"name": "HSE06, without phonons or spin–orbit coupling, but for the values that name the coupling", "program": "dft", "known_error": "In our tests on 150 semiconductors to which it gave 1 to 4 eV, HSE06 missed the measured gap by 0.3 eV on average, and was up to about 1 eV too narrow in ionic ones."}, "structure": {"cell": {"a": 9.936, "b": 16.961, "c": 7.436, "beta": 93.21}, "sites": [["K", "4a", 0, 0.0703, 0], ["K", "4a", 0.0806, 0.2369, 0.7204], ["K", "4a", 0.0968, 0.4283, 0.5601], ["K", "4a", 0.3001, 0.3553, 0.0248], ["Sr", "4a", 0.0064, 0.2632, 0.2217], ["Sr", "4a", 0.2929, 0.0245, 0.7185], ["Si", "4a", 0.2971, 0.1648, 0.332], ["P", "4a", 0.1047, 0.0994, 0.4122], ["P", "4a", 0.2918, 0.2923, 0.43], ["P", "4a", 0.3005, 0.1589, 0.0204], ["P", "4a", 0.4832, 0.0984, 0.4566]], "relaxed_in": "r²SCAN+rVV10", "starting_structure": "a guess, made by putting other elements into another crystal's structure, and relaxing or resizing it with learned potentials"}, "values": {"band_gap_eV": 1.5, "gap_type": "direct", "valence_top_at": "Γ", "conduction_bottom_at": "Γ", "least_direct_gap_eV": 1.5, "band_gap_with_spin_orbit_eV": 1.5}, "ground_state": {"method": "r²SCAN+rVV10", "program": "dft", "energy_above_hull_meV_per_atom": 0, "band_gap_eV": 0.98, "magnetic_order": "none"}, "notes_on_the_results": {"notes": ["Spin–orbit coupling doesn't change the gap in r²SCAN on this structure, and so is taken not to change HSE06's."]}, "run_times": {"this_property": ["HSE06 single point with band energies (22 atoms, 24 k-points, bands at 3 k-points): 44 s on 32 vCPUs (Intel Xeon).", "r²SCAN single point (22 atoms, 16 k-points): 34 s on 4 vCPUs (Intel Xeon).", "r²SCAN single point (22 atoms, 72 k-points): 16 s on 16 vCPUs (Intel Xeon).", "r²SCAN single point with band energies (22 atoms, 16 k-points, bands at 48 k-points): 39 s on 16 vCPUs (Intel Xeon).", "r²SCAN single point with band energies (22 atoms, 16 k-points, bands at 5 k-points): 36 s on 4 vCPUs (Intel Xeon).", "r²SCAN+SOC single point with band energies (22 atoms, 16 k-points, with a search for the band edges over many further k-points): 2.8 min on 16 vCPUs (Intel Xeon).", "Together these used 87 vCPU-minutes.", "Of these, the runs added for a study of the band edges with spin–orbit coupling (methods run: r²SCAN, r²SCAN+SOC) used 63 vCPU-minutes.", "A calculation may also rest on runs that weren't added for it."]}}